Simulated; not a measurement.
{"formula": "Sr3Ir4Al4", "space_group": "I-43m", "property": "orbital make-up of the electronic states", "method": {"name": "r²SCAN, with Löwdin's projections of the states", "program": "our DFT code", "known_error": "In our tests on 61 crystals, our DFT code and VASP agreed within 0.05 eV on a centre and 1 point on a share nine times in ten, but another choice of orbitals often changes a share by 10 to 60% of itself, and typically moves a centre by 0.1 eV, or by 0.3 for an early metal's d and 0.7 for a metal's p."}, "notes": ["Our DFT code projects the states on free atoms' orbitals, made orthogonal by Löwdin's method, and our own script averages over energy, so counts and shares are approximate.", "A shell's centre is the mean energy of the middle 80% of its filled states, over all its element's atoms, and its marks are the means around their 10% and 90% points. Its count includes its share of the bonds, so a formally empty shell has one too.", "Energies are from the Fermi level, and states are counted down to −12 eV, or −17 for Al 3p. A shell may have gaps between its marks, so its centre is a mean and needn't be a level. Weight in a distant band can pull a mark far out, and the centre too.", "Densities of states are of both spins, and are converged to about 5%, except beside narrow peaks and in dips. Those at the Fermi level are averaged over about 0.1 eV, so beside a steep edge they take in its tail.", "The rest of the states lies in shells that aren't named, such as most elements' outer s, or in no orbital, as between the atoms. Most metals' empty p shells aren't projected on, so their neighbours' counts and shares take in part of that weight.", "The empty d shell of Sr is projected on for the shares, and not for the counts.", "The d shell of Sr is wide enough to take in part of the neighbours' states, so its weight at the Fermi level can be too high.", "These states are calculated without spin–orbit coupling, which would split Ir 5d."], "values": {"filled_shells": {"Ir 5d": {"electrons_per_atom": 8.3, "centre_eV": -2.55, "lower_mark_eV": -4.7, "upper_mark_eV": -1.1}, "Al 3p": {"electrons_per_atom": 2.3, "centre_eV": -2.55, "lower_mark_eV": -5.2, "upper_mark_eV": -0.4}}, "states_at_the_fermi_level_per_eV_per_atom": 0.48, "mean_states_per_eV_per_atom_in_ranges_from_the_fermi_level": {"−1.5 to 0 eV": 0.65, "−0.3 to 0 eV": 0.59, "0 to 0.3 eV": 0.53, "0 to 1.5 eV": 0.36}, "shares_at_the_fermi_level_percent": {"Ir 5d": 36, "Al 3p": 28, "Sr 4d": 19, "the rest": 18}, "states_at_the_fermi_level_per_eV_per_atom_of_its_element": {"Sr 4d": 0.33, "Ir 5d": 0.47, "Al 3p": 0.37}}, "structure": {"cell": {"a": 7.755}, "sites": [["Sr", "6b", 0, 0.5, 0.5], ["Ir", "8c", 0.1314, 0.1314, 0.1314], ["Al", "8c", 0.3131, 0.3131, 0.3131]], "relaxed_in": "r²SCAN", "starting_structure": "a guess, made by putting other elements into another crystal's structure, and relaxing or resizing it with learned potentials"}, "ground_state": {"method": "r²SCAN", "program": "our DFT code", "energy_above_hull_meV_per_atom": 79, "magnetic_order": "none"}, "notes_on_the_results": {"notes": ["Within 1.5 eV of the Fermi level the density of states, per eV and atom and averaged over about 0.1 eV, is highest (1.36) at −1.45 eV. It stays above half of that from −2.08 to −1.02 eV, which reaches beyond those 1.5 eV. Within 1.5 eV of the Fermi level it is lowest (0.064) at the upper end of that range."]}, "run_times": {"this_property": ["Our DFT code, r²SCAN single point with density of states, 2 runs (11 atoms, 7×7×7 k-mesh, 12×12×12 k-mesh for the density of states): 17 s each on 16 vCPUs (AMD EPYC).", "Of these, the runs added for the analysis of the shells (methods run: r²SCAN) used 4.5 vCPU-minutes.", "Of these, the runs added for the analysis of the Fermi level (methods run: r²SCAN) used 4.5 vCPU-minutes.", "A calculation may also rest on runs that weren't added for it."]}}